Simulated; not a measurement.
{"title": "Diffusion of Re through NiSi₂, as an interstitial", "series": ["Guests in NiSi₂, between the sites", "Re in silicides, between the sites"], "method": "Plane-wave PAW DFT in our DFT code, in a neutral periodic cell of the ideal crystal, of fixed size, at 0 K, with no zero-point energy or spin–orbit coupling. The learned potentials PET-MAD-S 1.6 and PET-OMat-S 1.0 proposed starting structures, and give none of the values. r²SCAN relaxed them with quicker settings: a 2×2×2 k-mesh, a smearing of 0.2 eV, coarser grids, larger cores for a host's late metals, and plane waves that fade out around 390 eV. r²SCAN's energies are single points at those structures, on a 5×5×5 mesh (interpolated from a coarser one) with that cutoff at 510 eV and a search for lower electronic and magnetic states, and are extrapolated from a smearing of 0.1 eV to none. PBEsol, RPBE and optB86b-vdW gave single points on the coarse mesh, with spin only where r²SCAN has moments and with those structures stretched to each one's own lattice, and take r²SCAN's correction for the mesh.", "search": "As the barrier was high, each potential led a search of its own. In the one that is kept, the potential found 16 forms and tried 95 paths between them. Over both, r²SCAN made 62 relaxations, screened the saddles that could matter by single points, and made 38 climbing-image elastic bands, from bent starts. No saddle's vibrations were calculated. The search lets the guest push out a host atom that stays near, but adds no other defect to the ideal crystal. This is diffusion through the perfect lattice, while in a real film grain boundaries are often much faster.", "definitions": "The migration barrier is the highest saddle of the lowest path found on which the guest can travel without end, over the defect's lowest form. The highest saddle over the guest's own element is the solution energy plus the barrier. The guest comes from hexagonal close-packed Re. A relaxation volume is by how much the defect would swell a free crystal, and directions are on the conventional cell's three axes.", "known_errors": "Interstitials' barriers in compounds haven't been checked against measurements. In tests, a final mesh 1.6 times as dense moved 9 barriers by 0.01 eV on average (0.4% of their size, and 0.03 eV at most), and 21 vacancies' formation energies by 0.03 eV on average (1.4% of their size, and 0.13 eV at most). Cells of twice the size moved 14 barriers by 0.09 eV on average (3.0% of their size, and 0.39 eV at most), and 12 vacancies' formation energies by 0.07 eV on average (2.3% of their size, and 0.29 eV at most). VASP in our DFT code's place moved 7 barriers by 0.01 eV on average (0.3% of their size, and 0.02 eV at most), and 4 vacancies' formation energies by 0.01 eV on average (0.3% of their size, and 0.02 eV at most). The search can miss a lower path or form. Of 53 routes that a test searched again, twice as hard and with other potentials, 4 ended with a saddle or a resting form over 0.1 eV lower, and 2 with one that much higher, by up to 23% of the barrier. ", "host": {"name": "NiSi₂", "structure": "fluorite", "space_group": "Fm-3m (225)", "r²SCAN lattice constants, Å": [5.386, 5.386, 5.386], "r²SCAN bulk modulus, GPa": 161, "supercell": "192 sites, at least 15.23 Å from their images", "formation energy, eV per atom": {"r²SCAN": -0.35, "PBEsol": -0.45, "RPBE": -0.31, "optB86b-vdW": -0.33}, "r²SCAN mean Bader charges, e": {"Ni": -0.97, "Si": 0.49}, "r²SCAN chemical potentials, in eV from the pure elements'": {"Ni-rich (where Si vacancies cost nothing)": {"Ni": -0.71, "Si": -0.17}, "Si-rich": {"Ni": -1.05, "Si": 0.0}}}, "values": {"migration barrier, eV": {"r²SCAN": 4.94, "PBEsol": 4.92, "RPBE": 4.44, "optB86b-vdW": 4.55}, "solution energy, eV": {"r²SCAN": 1.13, "PBEsol": 0.8, "RPBE": 0.82, "optB86b-vdW": 0.92}, "highest saddle over the guest's own element, eV": {"r²SCAN": 6.07, "PBEsol": 5.71, "RPBE": 5.25, "optB86b-vdW": 5.46}, "directions": "That barrier is for travel in all three dimensions.", "agreement": "r²SCAN, PBEsol, RPBE and optB86b-vdW put the migration barrier from 4.44 to 4.94 eV, a spread of 10% of r²SCAN's value."}, "rates": {"about": "Each is log₁₀ of a rate in s⁻¹, as ν exp(−E/kT) with that functional's energy. ν is 3.5 THz, the frequency in a sine-shaped well of the limiting hop's r²SCAN height, length and mass. That leaves out the entropy and the number of equivalent hops, which can add two or more decades, and an error of 0.1 eV is 0.75 decades at 400 °C.", "one interstitial's passages over the highest saddle": {"100 °C": {"r²SCAN": -54.2, "PBEsol": -53.9, "RPBE": -47.4, "optB86b-vdW": -48.9}, "400 °C": {"r²SCAN": -24.4, "PBEsol": -24.3, "RPBE": -20.7, "optB86b-vdW": -21.5}, "800 °C": {"r²SCAN": -10.6, "PBEsol": -10.6, "RPBE": -8.3, "optB86b-vdW": -8.8}}}, "the lowest form, in r²SCAN": {"form": "The guest lies off the sites, 2.33 Å from the nearest.", "guest's nearest atoms' distances, Å": {"Si": [2.48, 2.48, 2.48, 2.48, 2.48, 2.49, 2.49, 2.49], "Ni": [2.73, 2.73, 2.73, 2.73, 2.73, 2.73]}, "guest's Bader charge, e": -0.61, "guest's Bader volume, Å³": 15.3, "guest's moment, μB": 0.0, "relaxation volume, Å³": 13.2, "atoms around the guest (x y z from it, Å)": "Si -1.43 -1.43 -1.43; Si 1.43 -1.43 -1.43; Si 1.43 -1.43 1.43; Si -1.43 -1.43 1.44; Si -1.43 1.44 -1.43; Si 1.43 1.44 -1.43; Si 1.43 1.44 1.44; Si -1.43 1.44 1.44; Ni 2.73 0.00 0.00; Ni 0.00 0.00 -2.73; Ni 0.00 0.00 2.73; Ni -2.73 0.00 0.00; Ni 0.00 2.73 0.00; Ni 0.00 -2.73 0.00"}, "the highest saddle, in r²SCAN": {"on a hop in which": "the guest moves 2.18 Å", "guest's nearest atoms' distances, Å": {"Si": [2.27, 2.28, 2.34, 2.43, 2.55], "Ni": [2.58, 2.68]}, "guest's Bader charge, e": -1.08, "guest's Bader volume, Å³": 20.3, "guest's moment, μB": 0.36, "relaxation volume, Å³": 24.9, "atoms around the guest (x y z from it, Å)": "Si 0.42 -0.36 2.20; Si -1.08 -1.97 0.40; Si 2.09 1.04 0.24; Si 1.88 -1.53 0.16; Si -0.74 0.90 -2.27; Ni -2.28 -0.53 -1.08; Ni 0.71 2.34 -1.09; Si -0.75 -1.71 -2.36; Ni 0.56 -3.07 -1.01; Si 2.03 0.95 -2.40; Si -3.35 0.91 0.36"}, "path": {"about": "Energies here are r²SCAN's with the quicker settings, over form A, which is the lowest with the final ones. These hops can be repeated without end, and each round advances the guest by 3.81 Å along [0 1 -1] on average.", "forms": {"A": {"energy, eV": 0.0, "form": "The guest lies off the sites, 2.33 Å from the nearest."}, "B": {"energy, eV": 3.31, "form": "The guest lies off the sites, 2.22 Å from the nearest. Empty or shared site: Si (2.2 Å from the guest). An atom of Si (2.5 Å from the guest) stands on a site of Ni. An atom of Ni (4.0 Å from the guest) lies off the sites, 2.26 Å from an atom of Si."}, "C": {"energy, eV": 2.62, "form": "The guest is on a site of Si, 0.17 Å from its centre. An atom of Si (2.3 Å from the guest) stands on a site of Ni. An atom of Ni (4.3 Å from the guest) lies off the sites, 2.2 Å from an atom of Si."}}, "hops": [{"from": "A", "to": "B", "in which": "an atom of Ni moves 3.02 Å and an atom of Si moves 2.13 Å", "top, eV": 3.77}, {"from": "B", "to": "C", "in which": "the guest moves 2.18 Å", "top, eV": 4.86}, {"from": "C", "to": "B", "in which": "the guest moves 2.18 Å", "top, eV": 4.86}, {"from": "B", "to": "A", "in which": "an atom of Ni moves 3.02 Å and an atom of Si moves 2.13 Å", "top, eV": 3.77}]}, "run_times": ["r²SCAN relaxation of the perfect supercell, in our DFT code (192 atoms): 103 s on 16 vCPUs (AMD EPYC).", "r²SCAN single points at the full cutoff, on the fine mesh with a search for lower electronic states, and on the coarse mesh, in our DFT code, 5 runs (192 to 193 atoms): 64 to 135 s each on one H100.", "single points in PBEsol, RPBE, optB86b-vdW, in our DFT code, 2 runs (192 to 193 atoms): 13 to 61 s each on one H100.", "relaxations of a reference crystal or molecule in each functional, in our DFT code, 8 runs (1 to 8 atoms): 6 to 19 s each on 8 vCPUs (AMD EPYC).", "a search for forms and paths with the learned potential PET-MAD-S 1.6, which only proposes structures, 2 runs (193 atoms): 3,707 to 11,316 s each on 16 vCPUs (AMD EPYC).", "a stretch of the search for the lowest path, which is many r²SCAN relaxations and elastic bands, in our DFT code, 2 runs (193 atoms): 1,077 to 2,484 s each on one H100.", "a search for forms and paths with the learned potential PET-OMat-S 1.0, which only proposes structures (193 atoms): 4,264 s on 8 vCPUs (AMD EPYC)."]}